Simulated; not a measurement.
{"material": "P-4m2 AlInAs₂(112) [zincblende (110)] on Ia-3d Y₃Al₅O₁₂(110)", "family": "junctions of semiconductors and insulators", "design": {"substrate": "Y3Al5O12", "film": "AlInAs2", "fit": 1}, "method": "One abrupt interface between two stoichiometric slabs in vacuum, at 0 K, with the film strained to the substrate. Indices are on the axes of each space group's standard setting. Each crystal was relaxed beforehand in r²SCAN+rVV10 in VASP. The learned potential PET-MAD ranked its faces and endings, and with D3 chose the arrangement, and but for magnetic metals and some other magnets set the film's thinning and inner displacements and each slab's far face, which DFT holds as they are. r²SCAN+rVV10 in our DFT code (PAW, 480 eV, dipole correction) relaxed up to 6 Å on each side of the interface, and the same atoms of each slab alone, for up to three pairs of endings. The values are those of the pair with the highest work of separation less the cost of its two cuts, which is the potential's less what the bare slabs gain in DFT. That pair's bare substrate is then looked up in a table, made once beforehand, of the slabs that this library's calculations relaxed for the same cut of that face. The lowest in the same cell and on the same k-mesh is taken, unless one on another mesh, or in a smaller cell that tiles this one, is clearly lower. Any with more paired anions is passed over. The table's slab is run as it stands, in this cell and on this k-mesh, and here it's 0.26 J/m² lower than the search's own. So the work of separation, the substrate's bare levels and the dipole are that slab's. The bare film is the search's own, and may not be its lowest. The field that carries the joined cell's band edges to the interface is still fitted with the search's own slab. Band edges are those of the unstrained bulk crystals in HSE06, plus any spin–orbit shift, lined up by the atoms' potentials in each slab's middle, and followed to the interface along any field there. The spin–orbit shifts of Y₃Al₅O₁₂ and AlInAs₂ are from r²SCAN in VASP.", "check_against_measurements": {"summary": "The valence offsets were compared with published measurements on 103 pairs, whatever face was measured, and the conduction offsets on 40, many of them derived from measured gaps. They were 0.91 and 0.93 eV off (root mean square). Half of the valence offsets were within 0.38 eV, but 19 missed by over 1 eV, and the worst by 3.9 eV. Sorted afterwards, those with a face that is said to be made neutral by a partly filled plane, or with a warning of a field, did no better than predicting no change, and those with a gap of over 6 eV were about 1.2 eV off. The work and the dipole are unchecked. About a fifth of the library was added after this comparison: most of its magnets, ordered alloys and semimetals, every crystal of over 24 atoms, and those with Pr, Nd or a noble gas.", "properties": {"valence offset": {"bar": "missed, with a mean error in a change of 0.92 eV, against a bar of 0.35 and 1.76 for predicting no change", "least_change_taken_as_resolved": "0.95 eV"}, "conduction offset": {"bar": "missed, with a mean error in a change of 0.70 eV, against a bar of 0.35 and 1.42 for predicting no change", "least_change_taken_as_resolved": "0.95 eV"}}}, "warnings": ["Only those faces of Y₃Al₅O₁₂ that have small cells were tried, so it may have one of lower energy.", "AlInAs₂ is a small ordered cell, which stands for a crystal whose mixed atoms are usually disordered. Its gap and band edges may differ from a random one's by a few tenths of an eV.", "Nothing tests how far the two crystals would react in time, or whether this interface could be grown. Other faces, endings or oxygen contents can give very different values."], "caution": "Some of these results are doubtful; see the notes after them.", "substrate": {"formula": "Y3Al5O12", "space_group": "Ia-3d", "lattice_lengths_A": [11.98, 11.98, 11.98], "face": "(110)", "cells_in_the_ending": 1, "outer_planes_before_relaxing": "O, YAl at 0.4 Å, O₃ at 1.0 Å, Y₂Al₂O₄ at 1.6 Å (the cut goes through a plane of O₄, and leaves it partly filled, with O)", "on_the_relaxed_bare_face": "each element's outermost atom lies at a depth of 0.0 Å for O, 0.6 Å for Y and 0.7 Å for Al", "hse06_gap_eV": 6.25, "r2scan_rvv10_gap_without_spin_orbit_coupling_eV": 5.06, "spin_orbit_coupling_included": true, "bare_ionisation_energy_eV": 7.45, "bare_electron_affinity_eV": 1.2}, "film": {"formula": "AlInAs2", "space_group": "P-4m2", "lattice_lengths_A": [4.14, 4.14, 5.898], "face": "(112)", "cells_in_the_ending": 1, "outer_planes_before_relaxing": "AlInAs₂, AlInAs₂ at 2.2 Å", "on_the_relaxed_bare_face": "each element's outermost atom lies at a depth of 0.0 Å for As, 0.7 Å for In and 0.8 Å for Al", "note": "The lattice lengths are the unstrained crystal's, and the bare levels the strained film's.", "hse06_gap_eV": 1.4, "r2scan_rvv10_gap_without_spin_orbit_coupling_eV": 1.22, "spin_orbit_coupling_included": true, "bare_ionisation_energy_eV": 5.42, "bare_electron_affinity_eV": 4.03}, "fit": "2 cells of AlInAs₂(112) on 1 of Y₃Al₅O₁₂(110), with [02-1] along [1-1-1], in 101.5 Å² and 288 atoms; the film is strained by +2.3% and +1.9% in the plane and −1.4% along its normal", "values": {"valence_offset_eV": 3.41, "conduction_offset_eV": -1.44, "work_of_separation_J_per_m2": 1.12, "shortest_distance_across_A": 1.79, "interface_dipole_eV": 1.38, "alignment": "straddling (type I), with the lower conduction edge in AlInAs₂ and the higher valence edge in AlInAs₂"}, "standard_errors": {}, "definitions": {"valence_offset_eV": "The film's valence edge less the substrate's.", "conduction_offset_eV": "The film's conduction edge less the substrate's.", "work_of_separation_J_per_m2": "The energy to part the interface into two relaxed slabs, with the film still strained.", "shortest_distance_across_A": "The shortest distance between an atom of the substrate and one of the film.", "interface_dipole_eV": "How far joining raises the film's levels against the substrate's, from where a common vacuum level puts them."}, "search": ["the learned potential PET-MAD, with D3's dispersion, relaxed 32 placings, and has a work of separation of 1.43 J/m² for this one, against its own bare slabs", "Y₃Al₅O₁₂ ends, before relaxing and in one cell of its face, in O, YAl at 0.4 Å, O₃ at 1.0 Å, Y₂Al₂O₄ at 1.6 Å (the cut goes through a plane of O₄, and leaves it partly filled, with O)", "AlInAs₂ ends, before relaxing and in one cell of its face, in AlInAs₂, AlInAs₂ at 2.2 Å", "AlInAs₂'s indices are on its ordered cell's axes, and its (112) is the (110) face of its parent zincblende"], "other_endings": [], "bonding": "shortest distance across 1.79 Å (Al–O, the film's atom first); contacts within 1.17 times their covalent radii and 0.7 Å of both atoms' shortest: Al–O 3.0 per nm² at 1.79–1.84 Å, In–O 1.0 per nm² at 2.31 Å, As–Al 2.0 per nm² at 2.33–2.47 Å, As–Y 2.0 per nm² at 2.82–2.83 Å", "structure": {"cell_A": [[10.375, 0.0, 0.0], [-3.458, 9.782, 0.0], [0.0, 0.0, 57.6]], "symbols": "O Y Al O O O Y Y Al Al O O O O O O O O Al Al Al Al O O O O O O O O Y Y Al Al O O O O Y Y Al Al O O O O Y Y Al Al O O O O O O O O Al Al Al Al O O O O O O O O Y Y Al Al O O O O Y Y Al Al O O O O Y Y Al Al O O O O O O O O Al Al Al Al O O O O O O O O Y Y Al Al O O O O Y Y Al Al O O O O Y Y Al Al O O O O O O O O Al Al Al Al O O O O O O O O Y Y Al Al O O O O Y Y Al Al O O O O Y Y Al Al O O O O O O O O Al Al Al Al O O O O O O O O Y Y Al Al O O O Y Al O As In Al As As In Al As As In Al As As In Al As As In Al As As In Al As As In Al As As In Al As As In Al As As In Al As As In Al As As In Al As As In Al As As In Al As As In Al As As In Al As As In Al As As In Al As As In Al As As In Al As As In Al As As In Al As", "substrate_atoms": 200, "positions_from_the_learned_potential_A": [[2.89, 2.3, 7.12], [6.27, 4.74, 7.47], [4.39, 2.21, 7.89], [6.03, 1.92, 7.22], [2.37, 5.06, 7.9], [-0.4, 4.88, 7.83], [1.13, 3.18, 7.99], [0.95, 6.58, 8.31], [4.17, 7.96, 8.52], [7.53, 1.71, 8.21], [9.15, 1.07, 8.11], [2.61, 8.51, 8.23], [7.46, 6.0, 8.57], [4.8, 3.78, 8.65], [4.73, 6.34, 8.46], [7.62, 3.45, 8.66], [0.26, 8.62, 9.19], [1.24, 1.22, 9.2], [10.16, 0.24, 9.41], [-1.57, 4.86, 9.25], [3.47, 4.93, 9.33], [1.76, 9.61, 9.45], [6.73, 1.01, 9.67], [5.3, 8.72, 9.58], [2.34, 3.56, 10.01], [-0.52, 6.25, 10.08], [-0.54, 3.62, 10.2], [2.37, 6.26, 10.18], [-2.57, 8.49, 10.27], [4.19, 1.4, 9.67], [6.21, 6.73, 10.31], [6.19, 3.14, 10.47], [2.49, 1.82, 10.24], [-0.86, 7.96, 10.34], [4.67, 4.9, 10.89], [7.5, 4.93, 10.91], [2.14, 9.02, 11.14], [9.82, 0.8, 11.12], [0.88, 4.87, 11.42], [7.76, 0.02, 11.56], [2.6, 7.35, 11.53], [9.49, 2.49, 11.48], [4.29, 7.56, 11.93], [7.8, 2.3, 11.95], [-0.49, 8.42, 12.05], [2.28, 1.38, 11.96], [4.28, 0.58, 12.56], [-2.61, 9.16, 12.48], [7.79, 5.51, 12.54], [4.31, 4.3, 12.5], [5.27, 2.79, 12.53], [6.8, 6.98, 12.56], [0.14, 3.12, 12.76], [1.59, 6.66, 12.76], [-0.89, 5.78, 12.9], [2.62, 4.0, 12.9], [5.65, 9.19, 13.42], [6.45, 0.59, 13.42], [6.92, 2.45, 13.59], [1.73, 2.45, 13.59], [5.19, 7.34, 13.59], [-0.0, 7.34, 13.59], [4.72, 5.48, 13.76], [7.38, 4.3, 13.76], [0.89, 8.89, 14.28], [0.84, 0.89, 14.28], [3.32, 1.77, 14.42], [-1.59, 8.01, 14.42], [8.51, 2.06, 14.59], [3.6, 7.72, 14.59], [-0.86, 4.28, 14.65], [2.59, 5.5, 14.65], [2.59, 9.17, 14.65], [9.51, 0.61, 14.65], [0.47, 6.26, 15.11], [1.26, 3.52, 15.11], [6.08, 7.16, 15.28], [6.02, 2.62, 15.28], [2.59, -0.0, 15.71], [6.05, 4.89, 15.71], [7.78, 7.34, 15.71], [4.32, 2.45, 15.71], [8.18, 5.67, 16.14], [3.92, 4.11, 16.14], [9.21, 0.08, 16.31], [2.9, 9.7, 16.31], [4.32, 7.95, 16.77], [7.78, 1.83, 16.77], [0.86, 3.06, 16.77], [0.86, 6.72, 16.77], [2.57, 6.26, 16.83], [-0.84, 3.52, 16.83], [4.02, 1.28, 17.0], [-2.29, 8.51, 17.0], [1.17, 1.36, 17.14], [0.56, 8.42, 17.14], [7.05, 3.83, 17.66], [5.05, 5.95, 17.66], [3.46, 4.89, 17.83], [5.19, -0.0, 17.83], [0.0, 0.0, 17.83], [-1.73, 4.89, 17.83], [-0.14, 5.95, 18.0], [1.87, 3.83, 18.0], [5.75, 8.42, 18.52], [6.35, 1.36, 18.52], [2.9, 8.51, 18.66], [9.21, 1.28, 18.66], [4.35, 3.52, 18.83], [7.75, 6.26, 18.83], [2.59, 1.83, 18.89], [-0.86, 7.95, 18.89], [6.05, 6.72, 18.89], [6.05, 3.06, 18.89], [-2.29, 9.7, 19.35], [4.02, 0.08, 19.35], [-1.26, 4.11, 19.52], [2.99, 5.67, 19.52], [4.32, 9.78, 19.95], [0.86, 4.89, 19.95], [-0.86, 2.45, 19.95], [2.59, 7.34, 19.95], [0.84, 2.62, 20.38], [0.89, 7.16, 20.38], [6.45, 3.52, 20.54], [5.65, 6.26, 20.54], [7.78, 5.5, 21.0], [4.32, 4.28, 21.0], [4.32, 0.61, 21.0], [-2.59, 9.17, 21.0], [-1.59, 7.72, 21.06], [3.32, 2.06, 21.06], [3.6, 8.01, 21.23], [8.51, 1.77, 21.23], [6.02, 0.89, 21.38], [6.08, 8.89, 21.38], [2.2, 4.3, 21.9], [-0.47, 5.48, 21.9], [-0.0, 7.34, 22.06], [5.19, 7.34, 22.06], [1.73, 2.45, 22.06], [6.92, 2.45, 22.06], [1.26, 0.59, 22.23], [0.47, 9.19, 22.23], [7.82, 4.0, 22.74], [4.28, 5.79, 22.74], [6.78, 6.66, 22.86], [5.32, 3.13, 22.86], [1.59, 6.98, 23.1], [0.13, 2.8, 23.09], [2.6, 9.13, 23.11], [9.51, 0.62, 23.12], [-0.84, 4.27, 23.13], [2.57, 5.52, 23.14], [7.4, 1.36, 23.56], [4.71, 8.4, 23.62], [2.61, 2.26, 23.74], [-0.89, 7.55, 23.73], [6.05, 4.89, 24.15], [-0.87, 9.77, 24.13], [4.3, 2.49, 24.14], [-2.57, 7.32, 24.13], [4.71, 0.8, 24.49], [-2.99, 8.98, 24.56], [2.31, 5.0, 24.8], [-0.52, 4.86, 24.74], [0.89, 3.09, 25.35], [0.93, 6.67, 25.47], [4.32, 7.93, 25.29], [7.77, 1.83, 25.22], [9.45, 1.29, 25.36], [2.61, 8.42, 25.37], [7.49, 6.13, 25.39], [4.64, 3.65, 25.42], [4.71, 6.26, 25.64], [7.39, 3.5, 25.55], [0.16, 8.78, 26.15], [1.59, 1.01, 26.24], [-3.38, 9.72, 26.22], [-1.69, 4.9, 26.27], [3.43, 4.88, 26.34], [5.11, 0.1, 26.11], [6.74, 0.96, 26.36], [5.33, 8.73, 26.54], [2.45, 3.42, 26.87], [-0.73, 6.36, 26.9], [-0.62, 3.59, 26.9], [2.42, 6.13, 27.31], [-2.64, 8.42, 27.25], [4.4, 1.34, 27.23], [6.3, 6.67, 27.27], [5.88, 3.11, 27.28], [2.72, 1.8, 27.41], [-0.96, 8.02, 27.32], [4.55, 4.9, 27.94], [7.43, 4.84, 27.76], [9.84, 1.1, 28.42], [7.81, 0.16, 28.14], [9.16, 2.82, 28.28], [7.49, 2.26, 28.54], [-1.02, 4.17, 50.48], [3.65, 6.85, 49.75], [0.14, 9.31, 49.69], [2.75, 1.73, 50.32], [5.88, 2.86, 48.23], [-0.08, 5.28, 48.26], [3.39, 2.82, 48.21], [2.58, 5.19, 48.06], [2.45, 1.65, 46.2], [6.89, 4.07, 46.08], [3.4, 6.49, 46.08], [-0.83, 3.99, 46.05], [2.45, 5.3, 44.14], [3.42, 2.82, 44.05], [-0.05, 5.25, 44.06], [6.07, 2.73, 43.98], [-0.99, 4.06, 42.09], [-0.03, 1.59, 42.0], [6.88, 4.01, 42.01], [2.62, 1.5, 41.93], [5.94, 2.83, 40.04], [-0.02, 5.25, 39.96], [3.43, 2.78, 39.96], [2.64, 5.16, 39.88], [2.49, 1.6, 37.99], [6.91, 4.02, 37.91], [-0.01, 1.55, 37.91], [-0.81, 3.93, 37.83], [2.5, 5.26, 35.94], [3.47, 2.79, 35.86], [-0.0, 5.21, 35.86], [-0.8, 7.58, 35.78], [-0.94, 4.08, 33.94], [3.48, 6.4, 33.66], [6.91, 3.9, 33.75], [2.67, 1.51, 33.71], [5.98, 2.81, 31.69], [0.29, 5.4, 31.97], [3.5, 2.78, 31.71], [2.82, 5.13, 31.36], [2.51, 1.51, 29.84], [-0.06, 8.79, 29.78], [3.34, 5.97, 28.83], [-0.75, 3.66, 30.42], [2.44, 9.06, 50.48], [0.19, 1.96, 49.75], [7.05, 4.42, 49.69], [6.2, 6.62, 50.32], [-1.03, 7.76, 48.23], [6.84, 0.39, 48.26], [6.85, 7.71, 48.21], [9.49, 0.3, 48.06], [5.91, 6.54, 46.2], [-0.03, 8.96, 46.08], [-0.06, 1.6, 46.08], [2.63, 8.89, 46.05], [9.37, 0.4, 44.14], [6.87, 7.71, 44.05], [6.86, 0.35, 44.06], [-0.85, 7.62, 43.98], [2.47, 8.95, 42.09], [3.43, 6.48, 42.0], [-0.04, 8.9, 42.01], [6.08, 6.39, 41.93], [-0.98, 7.72, 40.04], [6.9, 0.36, 39.96], [6.89, 7.67, 39.96], [9.55, 0.27, 39.88], [5.95, 6.49, 37.99], [-0.0, 8.91, 37.91], [3.44, 6.44, 37.91], [2.65, 8.82, 37.83], [9.42, 0.37, 35.94], [6.93, 7.68, 35.86], [6.92, 0.32, 35.86], [6.12, 2.69, 35.78], [2.5, 8.9, 33.9], [0.01, 1.63, 33.83], [0.01, 8.92, 33.85], [6.12, 6.26, 33.83], [-0.97, 7.7, 31.97], [6.76, 0.23, 31.65], [6.89, 7.64, 31.96], [9.45, 0.13, 31.9], [5.76, 6.79, 30.07], [7.22, 4.63, 30.01], [0.13, 1.31, 30.08], [2.53, 8.42, 29.62]], "relaxed_positions_A": [[2.89, 2.3, 7.12], [6.27, 4.74, 7.47], [4.39, 2.21, 7.89], [6.03, 1.92, 7.22], [2.37, 5.06, 7.9], [-0.4, 4.88, 7.83], [1.13, 3.18, 7.99], [0.95, 6.58, 8.31], [4.17, 7.96, 8.52], [7.53, 1.71, 8.21], [9.15, 1.07, 8.11], [2.61, 8.51, 8.23], [7.46, 6.0, 8.57], [4.8, 3.78, 8.65], [4.73, 6.34, 8.46], [7.62, 3.45, 8.66], [0.26, 8.62, 9.19], [1.24, 1.22, 9.2], [10.16, 0.24, 9.41], [-1.57, 4.86, 9.25], [3.47, 4.93, 9.33], [1.76, 9.61, 9.45], [6.73, 1.01, 9.67], [5.3, 8.72, 9.58], [2.34, 3.56, 10.01], [-0.52, 6.25, 10.08], [-0.54, 3.62, 10.2], [2.37, 6.26, 10.18], [-2.57, 8.49, 10.27], [4.19, 1.4, 9.67], [6.21, 6.73, 10.31], [6.19, 3.14, 10.47], [2.49, 1.82, 10.24], [-0.86, 7.96, 10.34], [4.67, 4.9, 10.89], [7.5, 4.93, 10.91], [2.14, 9.02, 11.14], [9.82, 0.8, 11.12], [0.88, 4.87, 11.42], [7.76, 0.02, 11.56], [2.6, 7.35, 11.53], [9.49, 2.49, 11.48], [4.29, 7.56, 11.93], [7.8, 2.3, 11.95], [-0.49, 8.42, 12.05], [2.28, 1.38, 11.96], [4.28, 0.58, 12.56], [-2.61, 9.16, 12.48], [7.79, 5.51, 12.54], [4.31, 4.3, 12.5], [5.27, 2.79, 12.53], [6.8, 6.98, 12.56], [0.14, 3.12, 12.76], [1.59, 6.66, 12.76], [-0.89, 5.78, 12.9], [2.62, 4.0, 12.9], [5.65, 9.19, 13.42], [6.45, 0.59, 13.42], [6.92, 2.45, 13.59], [1.73, 2.45, 13.59], [5.19, 7.34, 13.59], [0.0, 7.34, 13.59], [4.72, 5.48, 13.76], [7.38, 4.3, 13.76], [0.89, 8.89, 14.28], [0.84, 0.89, 14.28], [3.32, 1.77, 14.42], [-1.59, 8.01, 14.42], [8.51, 2.06, 14.59], [3.6, 7.72, 14.59], [-0.86, 4.28, 14.65], [2.59, 5.5, 14.65], [2.59, 9.17, 14.65], [9.51, 0.61, 14.65], [0.47, 6.26, 15.11], [1.26, 3.52, 15.11], [6.08, 7.16, 15.28], [6.02, 2.62, 15.28], [2.59, 0.0, 15.71], [6.05, 4.89, 15.71], [7.78, 7.34, 15.71], [4.32, 2.45, 15.71], [8.18, 5.67, 16.14], [3.92, 4.11, 16.14], [9.21, 0.08, 16.31], [2.9, 9.7, 16.31], [4.32, 7.95, 16.77], [7.78, 1.83, 16.77], [0.86, 3.06, 16.77], [0.86, 6.72, 16.77], [2.57, 6.26, 16.83], [-0.84, 3.52, 16.83], [4.02, 1.28, 17.0], [-2.29, 8.51, 17.0], [1.17, 1.36, 17.14], [0.56, 8.42, 17.14], [7.05, 3.83, 17.66], [5.05, 5.95, 17.66], [3.46, 4.89, 17.83], [5.19, 0.0, 17.83], [0.0, 0.0, 17.83], [-1.73, 4.89, 17.83], [-0.14, 5.95, 18.0], [1.87, 3.83, 18.0], [5.75, 8.42, 18.52], [6.35, 1.36, 18.52], [2.9, 8.51, 18.66], [9.21, 1.28, 18.66], [4.35, 3.52, 18.83], [7.75, 6.26, 18.83], [2.59, 1.83, 18.89], [-0.86, 7.95, 18.89], [6.05, 6.72, 18.89], [6.05, 3.06, 18.89], [-2.29, 9.7, 19.35], [4.02, 0.08, 19.35], [-1.26, 4.11, 19.52], [2.99, 5.67, 19.52], [4.32, 9.78, 19.95], [0.86, 4.89, 19.95], [-0.86, 2.45, 19.95], [2.59, 7.34, 19.95], [0.84, 2.62, 20.38], [0.89, 7.16, 20.38], [6.45, 3.52, 20.54], [5.65, 6.26, 20.54], [7.78, 5.5, 21.0], [4.32, 4.28, 21.0], [4.32, 0.61, 21.0], [-2.59, 9.17, 21.0], [-1.59, 7.72, 21.06], [3.32, 2.06, 21.06], [3.6, 8.01, 21.23], [8.51, 1.77, 21.23], [6.02, 0.89, 21.38], [6.08, 8.89, 21.38], [2.2, 4.3, 21.9], [-0.47, 5.48, 21.9], [0.0, 7.34, 22.06], [5.19, 7.34, 22.06], [1.73, 2.45, 22.06], [6.92, 2.45, 22.06], [1.26, 0.59, 22.23], [0.47, 9.19, 22.23], [7.82, 4.0, 22.75], [4.29, 5.79, 22.75], [6.79, 6.67, 22.87], [5.32, 3.13, 22.86], [1.59, 6.97, 23.11], [0.13, 2.8, 23.1], [2.6, 9.13, 23.11], [9.5, 0.63, 23.12], [-0.84, 4.28, 23.13], [2.58, 5.52, 23.14], [7.39, 1.36, 23.56], [4.72, 8.4, 23.63], [2.61, 2.26, 23.74], [-0.88, 7.55, 23.74], [6.06, 4.89, 24.15], [-0.87, 9.79, 24.1], [4.3, 2.49, 24.14], [-2.56, 7.32, 24.13], [4.71, 0.8, 24.49], [-2.97, 8.98, 24.61], [2.33, 5.0, 24.8], [-0.52, 4.87, 24.75], [0.88, 3.09, 25.35], [0.97, 6.66, 25.48], [4.33, 7.94, 25.3], [7.77, 1.84, 25.21], [9.45, 1.28, 25.36], [2.62, 8.42, 25.38], [7.51, 6.16, 25.41], [4.64, 3.65, 25.41], [4.71, 6.26, 25.64], [7.39, 3.51, 25.54], [0.17, 8.78, 26.19], [1.59, 1.01, 26.25], [-3.4, 9.73, 26.25], [-1.71, 4.89, 26.27], [3.45, 4.87, 26.33], [5.12, 0.11, 26.11], [6.74, 0.96, 26.36], [5.34, 8.73, 26.55], [2.46, 3.41, 26.87], [-0.7, 6.35, 26.95], [-0.63, 3.58, 26.9], [2.45, 6.13, 27.32], [-2.64, 8.47, 27.37], [4.4, 1.33, 27.24], [6.27, 6.64, 27.3], [5.88, 3.1, 27.28], [2.73, 1.8, 27.4], [-1.03, 8.0, 27.15], [4.55, 4.87, 27.93], [7.42, 4.84, 27.75], [9.81, 1.11, 28.44], [7.79, 0.16, 28.16], [9.13, 2.83, 28.29], [7.47, 2.25, 28.54], [-1.05, 4.12, 50.53], [3.62, 6.8, 49.8], [0.1, 9.26, 49.74], [2.71, 1.68, 50.37], [5.85, 2.82, 48.28], [-0.11, 5.24, 48.31], [3.35, 2.78, 48.26], [2.55, 5.15, 48.11], [2.42, 1.6, 46.25], [6.85, 4.02, 46.13], [3.36, 6.45, 46.13], [-0.86, 3.95, 46.1], [2.42, 5.25, 44.19], [3.38, 2.78, 44.1], [-0.08, 5.2, 44.11], [6.04, 2.68, 44.03], [-1.03, 4.02, 42.14], [-0.06, 1.55, 42.06], [6.84, 3.97, 42.06], [2.59, 1.45, 41.98], [5.9, 2.79, 40.09], [-0.05, 5.21, 40.01], [3.4, 2.74, 40.01], [2.6, 5.11, 39.93], [2.46, 1.55, 38.04], [6.88, 3.97, 37.96], [-0.05, 1.5, 37.96], [-0.84, 3.88, 37.88], [2.47, 5.21, 35.99], [3.43, 2.74, 35.91], [-0.03, 5.16, 35.91], [-0.83, 7.54, 35.83], [-0.99, 4.05, 33.98], [3.44, 6.37, 33.73], [6.87, 3.87, 33.81], [2.6, 1.46, 33.75], [5.92, 2.8, 31.72], [0.26, 5.32, 32.02], [3.45, 2.77, 31.81], [2.78, 5.12, 31.42], [2.44, 1.56, 29.84], [0.07, 9.03, 30.2], [3.34, 5.9, 28.86], [-0.8, 3.68, 30.41], [2.41, 9.02, 50.53], [0.16, 1.91, 49.8], [7.02, 4.37, 49.74], [6.17, 6.58, 50.37], [-1.07, 7.71, 48.28], [6.81, 0.35, 48.31], [6.81, 7.67, 48.26], [9.46, 0.25, 48.11], [5.88, 6.49, 46.25], [-0.06, 8.91, 46.13], [-0.09, 1.55, 46.13], [2.59, 8.84, 46.1], [9.34, 0.36, 44.19], [6.84, 7.67, 44.1], [6.83, 0.31, 44.11], [-0.88, 7.58, 44.03], [2.43, 8.91, 42.14], [3.4, 6.44, 42.06], [-0.07, 8.86, 42.06], [6.05, 6.34, 41.98], [-1.01, 7.68, 40.09], [6.87, 0.31, 40.01], [6.86, 7.63, 40.01], [9.52, 0.22, 39.93], [5.92, 6.45, 38.04], [-0.04, 8.86, 37.96], [3.41, 6.4, 37.96], [2.62, 8.77, 37.88], [9.39, 0.32, 35.99], [6.89, 7.63, 35.91], [6.88, 0.27, 35.91], [6.09, 2.65, 35.83], [2.45, 8.86, 33.93], [-0.06, 1.6, 33.89], [-0.05, 8.87, 33.91], [6.07, 6.23, 33.86], [-1.07, 7.61, 32.0], [6.73, 0.24, 31.72], [6.77, 7.6, 31.97], [9.4, 0.11, 31.92], [5.67, 6.79, 30.04], [7.16, 4.61, 30.03], [0.04, 1.33, 30.12], [2.46, 8.38, 29.61]], "largest_force_eV_per_A": 0.075}, "notes_on_the_results": {"warnings": ["Y₃Al₅O₁₂'s bare levels, and so the dipole, are those of its partly filled plane, and may be far from a real surface's. So may the line-up, where the crystals hardly bond.", "The crystals have begun to react or mix, and the values include that. These atoms have lost at least half of their shortest bonds to their own crystal, and are bonded to the other: 1 O of Y₃Al₅O₁₂ (from Al to Al).", "Alone, the slab of Y₃Al₅O₁₂ has rearranged, moving an atom of O by 2.8 Å. Its bare levels are that slab's, and the work is measured against it.", "The method joins the film to the table's slab again only where under 0.5 J/m² of work is left, so this joined cell is the search's own, and may not be the lowest. A lower one would have a higher work, and could have another line-up and dipole.", "The comparison with measurements had each search's own bare slabs and joined cell, so it doesn't test a work that is found this way."]}, "run_times": ["structure search with the learned potential PET-MAD and D3 (288 atoms): 1,279 s on 16 vCPUs (AMD EPYC).", "r²SCAN+rVV10 potentials and edges of a bulk crystal in our DFT code, 2 runs (4 to 80 atoms): 4 to 13 s each on 16 vCPUs (AMD EPYC).", "HSE06 band edges of a bulk crystal in our DFT code (80 atoms): 28 s on 60 vCPUs (AMD EPYC).", "HSE06 band edges of a bulk crystal in our DFT code (4 atoms): 7 s on 16 vCPUs (AMD EPYC).", "r²SCAN+rVV10 relaxation of a slab in our DFT code, 3 runs (88 to 288 atoms): 116 to 1,653 s each on 16 vCPUs (AMD EPYC, Intel Xeon).", "r²SCAN+rVV10 single point of a slab in our DFT code, 3 runs (88 to 288 atoms): 54 to 306 s each on 16 vCPUs (AMD EPYC, Intel Xeon).", "r²SCAN+rVV10 single point of the table's slab in our DFT code (200 atoms): 101 s on 16 vCPUs (AMD EPYC).", "HSE06 band edges of Y₃Al₅O₁₂, at listed points and over the zone, in our DFT code (80 atoms): 61 s on 16 vCPUs (AMD EPYC).", "HSE06 band edges of AlInAs₂, at listed points and over the zone, in our DFT code (4 atoms): 10 s on 16 vCPUs (AMD EPYC)."]}